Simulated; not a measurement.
{"material": "Pm-3m Ca₃SnO(100) on I4/mmm Ba₂SnO₄(001)", "family": "junctions of semiconductors and insulators", "design": {"substrate": "Ba2SnO4", "film": "Ca3SnO", "fit": 1}, "method": "One abrupt interface between two stoichiometric slabs in vacuum, at 0 K, with the film strained to the substrate. Indices are on the axes of each space group's standard setting. Each crystal was relaxed beforehand in r²SCAN+rVV10 in VASP. The learned potential PET-MAD ranked its faces and endings, and with D3 chose the arrangement, and but for magnetic metals and some other magnets set the film's thinning and inner displacements and each slab's far face, which DFT holds as they are. r²SCAN+rVV10 in our DFT code (PAW, 480 eV, dipole correction) relaxed up to 6 Å on each side of the interface, and the same atoms of each slab alone, for up to three pairs of endings. The values are those of the pair with the highest work of separation less the cost of its two cuts, which is the potential's less what the bare slabs gain in DFT. Band edges are those of the unstrained bulk crystals in HSE06, plus any spin–orbit shift from r²SCAN in VASP, lined up by the atoms' potentials in each slab's middle, and followed to the interface along any field there.", "check_against_measurements": {"summary": "The valence offsets were compared with published measurements on 103 pairs, whatever face was measured, and the conduction offsets on 40, many of them derived from measured gaps. They were 0.91 and 0.93 eV off (root mean square). Half of the valence offsets were within 0.38 eV, but 19 missed by over 1 eV, and the worst by 3.9 eV. Sorted afterwards, those with a face that is said to be made neutral by a partly filled plane, or with a warning of a field, did no better than predicting no change, and those with a gap of over 6 eV were about 1.2 eV off. The work and the dipole are unchecked. About a fifth of the library was added after this comparison: most of its magnets, ordered alloys and semimetals, every crystal of over 24 atoms, and those with Pr, Nd or a noble gas.", "properties": {"valence offset": {"bar": "missed, with a mean error in a change of 0.92 eV, against a bar of 0.35 and 1.76 for predicting no change", "least_change_taken_as_resolved": "0.95 eV"}, "conduction offset": {"bar": "missed, with a mean error in a change of 0.70 eV, against a bar of 0.35 and 1.42 for predicting no change", "least_change_taken_as_resolved": "0.95 eV"}}}, "known_limit": "Our DFT code often warns that a k-mesh, which is shifted off Γ, lacks the crystal's symmetry. For 107 bulk crystals with that warning, the HSE06 gaps were within 0.1 eV of VASP's. Its effect on the slabs is untested.", "warnings": ["Nothing tests how far the two crystals would react in time, or whether this interface could be grown. Other faces, endings or oxygen contents can give very different values."], "caution": "Some of these results are doubtful; see the notes after them.", "substrate": {"formula": "Ba2SnO4", "space_group": "I4/mmm", "lattice_lengths_A": [4.144, 4.144, 13.277], "face": "(001)", "cells_in_the_ending": 1, "outer_planes_before_relaxing": "BaO, SnO₂ at 2.1 Å", "on_the_relaxed_bare_face": "each element's outermost atom lies at a depth of 0.0 Å for O, 0.1 Å for Ba and 2.0 Å for Sn", "hse06_gap_eV": 4.42, "r2scan_rvv10_gap_without_spin_orbit_coupling_eV": 3.47, "spin_orbit_coupling_included": true, "bare_ionisation_energy_eV": 4.86, "bare_electron_affinity_eV": 0.44}, "film": {"formula": "Ca3SnO", "space_group": "Pm-3m", "lattice_lengths_A": [4.809, 4.809, 4.809], "face": "(100)", "cells_in_the_ending": 2, "outer_planes_before_relaxing": "Ca₂O, Ca₂Sn₂ at 2.4 Å", "on_the_relaxed_bare_face": "each element's outermost atom lies at a depth of 0.0 Å for O, 0.0 Å for Ca and 2.2 Å for Sn", "note": "The lattice lengths are the unstrained crystal's, and the bare levels the strained film's.", "hse06_gap_eV": 0.24, "r2scan_rvv10_gap_without_spin_orbit_coupling_eV": 0.12, "spin_orbit_coupling_included": true, "bare_ionisation_energy_eV": 1.23, "bare_electron_affinity_eV": 0.99}, "fit": "4 cells of Ca₃SnO(100) on 5 of Ba₂SnO₄(001), with [010] along [2-10], in 85.9 Å² and 205 atoms; the film is strained by −3.7% and −3.7% in the plane and +2.6% along its normal", "values": {"valence_offset_eV": 5.09, "conduction_offset_eV": 0.91, "work_of_separation_J_per_m2": 0.91, "shortest_distance_across_A": 2.26, "interface_dipole_eV": 1.46, "alignment": "a broken gap (type III), with the lower conduction edge in Ba₂SnO₄ and the higher valence edge in Ca₃SnO"}, "standard_errors": {"valence_offset_eV": 0.2, "conduction_offset_eV": 0.2, "interface_dipole_eV": 0.2}, "definitions": {"valence_offset_eV": "The film's valence edge less the substrate's.", "conduction_offset_eV": "The film's conduction edge less the substrate's.", "work_of_separation_J_per_m2": "The energy to part the interface into two relaxed slabs, with the film still strained.", "shortest_distance_across_A": "The shortest distance between an atom of the substrate and one of the film.", "interface_dipole_eV": "How far joining raises the film's levels against the substrate's, from where a common vacuum level puts them.", "standard_errors": "Rough allowances for tied endings, a field in a slab, charge in r²SCAN's bands or a semimetal's gap on the k-mesh. They aren't statistical, and leave out the method's own error."}, "search": ["the learned potential PET-MAD, with D3's dispersion, relaxed 32 placings, and has a work of separation of 1.09 J/m² for this one", "Ba₂SnO₄ ends, before relaxing and in one cell of its face, in BaO, SnO₂ at 2.1 Å", "Ca₃SnO(100) is made neutral by a partly filled outer plane, and ends, before relaxing and in 2 cells of its face, in Ca₂O, Ca₂Sn₂ at 2.4 Å"], "other_endings": [], "bonding": "shortest distance across 2.26 Å (Ca–O, the film's atom first); contacts within 1.17 times their covalent radii and 0.7 Å of both atoms' shortest: Ca–O 4.7 per nm² at 2.26–2.44 Å, O–Ba 2.3 per nm² at 2.54–2.62 Å", "structure": {"cell_A": [[4.144, 8.288, 0.0], [-8.288, 4.144, 0.0], [0.0, 0.0, 57.6]], "symbols": "O Ba Sn O O Ba O O Ba Sn O O Ba O O Ba Sn O O Ba O O Ba Sn O O Ba O O Ba Sn O O Ba O O Ba Sn O O Ba O O Ba Sn O O Ba O O Ba Sn O O Ba O O Ba Sn O O Ba O O Ba Sn O O Ba O O Ba Sn O O Ba O O Ba Sn O O Ba O O Ba Sn O O Ba O O Ba Sn O O Ba O O Ba Sn O O Ba O Ca Ca O Ca Sn Ca Sn Ca Ca O Ca Ca O Ca Sn Ca Sn Ca Ca O Ca Ca O Ca Sn Ca Sn Ca Ca O Ca Ca O Ca Sn Ca Sn Ca Ca O Ca Ca O Ca Sn Ca Sn Ca Ca O Ca Ca O Ca Sn Ca Sn Ca Ca O Ca Ca O Ca Sn Ca Sn Ca Ca O Ca Ca O Ca Sn Ca Sn Ca Ca O Ca Ca O Ca Sn Ca Sn Ca Ca O Ca Ca O Ca Sn Ca Sn Ca Ca O", "substrate_atoms": 105, "positions_from_the_learned_potential_A": [[-4.15, 4.15, 6.74], [-2.07, 6.22, 6.84], [-4.15, 4.14, 8.78], [-2.07, 4.14, 8.78], [-4.15, 6.22, 8.78], [-2.08, 6.22, 10.72], [-4.14, 4.15, 10.85], [-2.07, 6.22, 13.35], [-4.14, 4.14, 13.47], [-2.07, 6.22, 15.42], [-4.14, 6.22, 15.42], [-2.07, 4.14, 15.42], [-0.0, 8.29, 17.36], [-2.07, 6.22, 17.49], [-4.15, 4.17, 20.01], [-2.08, 6.21, 20.07], [-4.14, 4.12, 22.06], [-2.08, 4.13, 22.1], [-4.14, 6.21, 22.11], [-2.02, 6.23, 23.96], [0.01, 8.31, 24.08], [-4.15, 8.29, 6.74], [-2.07, 10.36, 6.84], [-4.15, 8.29, 8.78], [-2.07, 8.29, 8.78], [-4.15, 10.36, 8.78], [-2.08, 10.36, 10.72], [-4.14, 8.29, 10.85], [-2.07, 10.36, 13.35], [-4.14, 8.29, 13.47], [-2.07, 10.36, 15.42], [-4.14, 10.36, 15.42], [-2.07, 8.29, 15.42], [-4.14, 4.14, 17.36], [-2.07, 10.36, 17.49], [-4.18, 8.33, 20.05], [-2.08, 10.36, 20.07], [-4.15, 8.29, 22.1], [-2.08, 8.32, 22.06], [-4.15, 10.36, 22.28], [-2.03, 10.25, 24.0], [-4.19, 4.0, 24.15], [-0.0, 0.0, 6.74], [-6.22, 6.22, 6.84], [4.14, 8.29, 8.78], [-6.22, 4.14, 8.78], [-0.0, 2.07, 8.78], [-6.22, 6.22, 10.72], [-0.0, 0.0, 10.85], [-6.22, 6.22, 13.35], [-8.29, 4.14, 13.47], [-6.22, 6.22, 15.42], [0.0, 2.07, 15.42], [-6.22, 4.14, 15.42], [-4.14, 8.29, 17.36], [-6.22, 6.22, 17.49], [-4.13, 12.39, 20.05], [-6.21, 6.21, 20.06], [-8.26, 4.14, 22.11], [-6.21, 4.1, 22.12], [0.0, 2.08, 22.12], [-6.23, 6.28, 23.84], [-4.11, 8.21, 24.23], [-0.0, 4.15, 6.74], [2.07, 6.22, 6.84], [-0.0, 4.14, 8.78], [2.07, 4.14, 8.78], [-0.0, 6.22, 8.78], [2.07, 6.22, 10.72], [-0.0, 4.15, 10.85], [2.07, 6.22, 13.35], [0.0, 4.14, 13.47], [2.07, 6.22, 15.42], [0.0, 6.22, 15.42], [-6.22, 8.29, 15.42], [4.14, 8.29, 17.36], [2.07, 6.22, 17.49], [0.01, 4.12, 20.02], [2.08, 6.21, 20.08], [-0.01, 4.16, 22.07], [2.07, 4.18, 22.16], [0.03, 6.21, 22.06], [2.07, 6.32, 24.06], [0.05, 0.13, 24.28], [-0.0, 8.29, 6.74], [-2.07, 2.07, 6.84], [-0.0, 8.29, 8.78], [2.07, 8.29, 8.78], [-4.15, 2.07, 8.78], [-2.08, 2.07, 10.72], [-0.0, 8.29, 10.85], [-2.07, 2.07, 13.35], [0.0, 8.29, 13.47], [-2.07, 2.07, 15.42], [-4.14, 2.07, 15.42], [2.07, 8.29, 15.42], [-0.0, 4.14, 17.36], [-2.07, 2.07, 17.49], [0.03, 8.27, 20.0], [-2.06, 2.06, 20.06], [0.01, 8.28, 22.04], [2.11, 8.27, 22.15], [-4.13, 2.06, 22.04], [-2.11, 1.97, 23.94], [-0.06, 4.22, 24.17], [2.63, 5.31, 50.86], [1.76, 8.76, 50.85], [3.57, 7.2, 50.86], [3.66, 7.38, 48.51], [0.47, 6.17, 48.66], [1.42, 2.9, 48.55], [-1.59, 2.05, 48.3], [2.54, 5.14, 46.13], [1.5, 8.24, 46.03], [3.57, 7.19, 46.0], [0.47, 0.99, 45.96], [-0.56, 4.11, 46.05], [1.51, 3.09, 46.06], [3.58, 7.21, 43.58], [0.47, 6.18, 43.58], [1.51, 3.07, 43.58], [-1.6, 2.03, 43.58], [2.54, 5.14, 41.11], [1.51, 8.25, 41.11], [3.58, 7.21, 41.11], [0.47, 1.0, 41.11], [-0.56, 4.1, 41.11], [1.51, 3.07, 41.11], [3.58, 7.21, 38.65], [0.47, 6.18, 38.65], [1.51, 3.07, 38.65], [-1.6, 2.03, 38.65], [2.54, 5.14, 36.18], [1.51, 8.25, 36.18], [3.58, 7.21, 36.18], [0.47, 1.0, 36.18], [-0.56, 4.1, 36.18], [1.51, 3.07, 36.18], [3.58, 7.21, 33.71], [0.47, 6.18, 33.71], [1.51, 3.07, 33.71], [-1.6, 2.03, 33.71], [2.53, 5.14, 31.33], [1.49, 8.25, 31.2], [3.56, 7.24, 31.27], [0.45, 0.99, 31.17], [-0.57, 4.1, 31.2], [1.49, 3.04, 31.3], [3.47, 7.03, 28.74], [0.5, 6.16, 28.91], [-6.64, 7.22, 28.74], [-1.67, 2.06, 28.41], [-7.71, 5.0, 26.4], [-0.15, 4.3, 26.37], [-6.63, 6.98, 26.42], [-1.52, 7.38, 50.86], [-2.39, 10.83, 50.85], [-0.58, 9.27, 50.86], [-0.48, 9.45, 48.51], [-3.68, 8.24, 48.66], [-2.72, 4.97, 48.55], [-5.74, 4.12, 48.3], [-1.6, 7.21, 46.13], [-2.64, 10.31, 46.03], [-0.58, 9.26, 46.0], [-3.67, 3.07, 45.96], [-4.7, 6.19, 46.05], [-2.63, 5.16, 46.06], [-0.56, 9.28, 43.58], [-3.67, 8.25, 43.58], [-2.64, 5.14, 43.58], [-5.74, 4.1, 43.58], [-1.6, 7.21, 41.11], [-2.64, 10.32, 41.11], [-0.56, 9.28, 41.11], [-3.67, 3.07, 41.11], [-4.71, 6.18, 41.11], [-2.64, 5.14, 41.11], [-0.56, 9.28, 38.65], [-3.67, 8.25, 38.65], [-2.64, 5.14, 38.65], [-5.74, 4.1, 38.65], [-1.6, 7.21, 36.18], [-2.64, 10.32, 36.18], [-0.56, 9.28, 36.18], [-3.67, 3.07, 36.18], [-4.71, 6.18, 36.18], [-2.64, 5.14, 36.18], [-0.56, 9.28, 33.71], [-3.67, 8.25, 33.71], [-2.64, 5.14, 33.71], [-5.74, 4.1, 33.71], [-1.59, 7.22, 31.31], [-2.62, 10.35, 31.27], [-0.54, 9.3, 31.27], [-3.66, 3.07, 31.11], [-4.71, 6.15, 31.28], [-2.63, 5.13, 31.31], [-0.65, 9.16, 28.61], [-3.66, 8.33, 29.1], [-2.55, 5.43, 28.66], [-5.79, 4.04, 28.8], [-3.87, 3.81, 26.31], [-4.29, 7.36, 26.32], [-2.72, 5.61, 26.42]], "relaxed_positions_A": [[-4.15, 4.15, 6.74], [-2.07, 6.22, 6.84], [-4.15, 4.14, 8.78], [-2.07, 4.14, 8.78], [-4.15, 6.22, 8.78], [-2.08, 6.22, 10.72], [-4.14, 4.15, 10.85], [-2.07, 6.22, 13.35], [-4.14, 4.14, 13.47], [-2.07, 6.22, 15.42], [-4.14, 6.22, 15.42], [-2.07, 4.14, 15.42], [0.0, 8.29, 17.36], [-2.07, 6.22, 17.49], [-4.17, 4.17, 19.99], [-2.1, 6.21, 20.11], [-4.15, 4.11, 22.06], [-2.09, 4.13, 22.06], [-4.15, 6.19, 22.08], [-2.01, 6.25, 24.01], [-0.0, 8.31, 24.03], [-4.15, 8.29, 6.74], [-2.07, 10.36, 6.84], [-4.15, 8.29, 8.78], [-2.07, 8.29, 8.78], [-4.15, 10.36, 8.78], [-2.08, 10.36, 10.72], [-4.14, 8.29, 10.85], [-2.07, 10.36, 13.35], [-4.14, 8.29, 13.47], [-2.07, 10.36, 15.42], [-4.14, 10.36, 15.42], [-2.07, 8.29, 15.42], [-4.14, 4.14, 17.36], [-2.07, 10.36, 17.49], [-4.19, 8.31, 20.03], [-2.09, 10.37, 20.11], [-4.15, 8.28, 22.1], [-2.09, 8.31, 22.02], [-4.15, 10.36, 22.21], [-2.07, 10.25, 24.06], [-4.21, 3.94, 24.12], [-0.0, 0.0, 6.74], [-6.22, 6.22, 6.84], [4.14, 8.29, 8.78], [-6.22, 4.14, 8.78], [-0.0, 2.07, 8.78], [-6.22, 6.22, 10.72], [-0.0, 0.0, 10.85], [-6.22, 6.22, 13.35], [-8.29, 4.14, 13.47], [-6.22, 6.22, 15.42], [0.0, 2.07, 15.42], [-6.22, 4.14, 15.42], [-4.14, 8.29, 17.36], [-6.22, 6.22, 17.49], [-4.14, 12.4, 20.03], [-6.22, 6.21, 20.1], [-8.27, 4.13, 22.11], [-6.22, 4.11, 22.07], [-0.01, 2.08, 22.08], [-6.24, 6.28, 23.87], [-4.12, 8.2, 24.18], [-0.0, 4.15, 6.74], [2.07, 6.22, 6.84], [-0.0, 4.14, 8.78], [2.07, 4.14, 8.78], [-0.0, 6.22, 8.78], [2.07, 6.22, 10.72], [-0.0, 4.15, 10.85], [2.07, 6.22, 13.35], [0.0, 4.14, 13.47], [2.07, 6.22, 15.42], [0.0, 6.22, 15.42], [-6.22, 8.29, 15.42], [4.14, 8.29, 17.36], [2.07, 6.22, 17.49], [-0.0, 4.12, 20.0], [2.09, 6.21, 20.13], [-0.02, 4.16, 22.06], [2.06, 4.16, 22.11], [0.02, 6.21, 22.01], [2.02, 6.31, 24.13], [0.03, 0.11, 24.23], [-0.0, 8.29, 6.74], [-2.07, 2.07, 6.84], [-0.0, 8.29, 8.78], [2.07, 8.29, 8.78], [-4.15, 2.07, 8.78], [-2.08, 2.07, 10.72], [-0.0, 8.29, 10.85], [-2.07, 2.07, 13.35], [0.0, 8.29, 13.47], [-2.07, 2.07, 15.42], [-4.14, 2.07, 15.42], [2.07, 8.29, 15.42], [0.0, 4.14, 17.36], [-2.07, 2.07, 17.49], [0.02, 8.26, 19.97], [-2.06, 2.06, 20.1], [-0.01, 8.28, 22.01], [2.1, 8.27, 22.1], [-4.14, 2.06, 21.97], [-2.12, 1.96, 23.96], [-0.07, 4.23, 24.12], [2.67, 5.33, 50.76], [1.8, 8.78, 50.75], [3.61, 7.22, 50.76], [3.7, 7.4, 48.41], [0.51, 6.2, 48.56], [1.46, 2.92, 48.45], [-1.55, 2.08, 48.2], [2.59, 5.17, 46.03], [1.54, 8.26, 45.93], [3.61, 7.22, 45.9], [0.51, 1.02, 45.86], [-0.52, 4.14, 45.95], [1.56, 3.11, 45.96], [3.62, 7.24, 43.48], [0.51, 6.2, 43.48], [1.55, 3.09, 43.48], [-1.56, 2.06, 43.48], [2.59, 5.16, 41.01], [1.55, 8.27, 41.01], [3.62, 7.24, 41.01], [0.51, 1.02, 41.01], [-0.52, 4.13, 41.01], [1.55, 3.09, 41.01], [3.62, 7.24, 38.54], [0.51, 6.2, 38.54], [1.55, 3.09, 38.54], [-1.56, 2.06, 38.54], [2.59, 5.16, 36.08], [1.55, 8.27, 36.08], [3.62, 7.24, 36.08], [0.51, 1.02, 36.08], [-0.52, 4.13, 36.08], [1.55, 3.09, 36.08], [3.62, 7.24, 33.61], [0.51, 6.2, 33.61], [1.55, 3.09, 33.61], [-1.56, 2.06, 33.61], [2.58, 5.16, 31.26], [1.53, 8.27, 31.16], [3.61, 7.26, 31.19], [0.5, 1.02, 31.13], [-0.52, 4.14, 31.12], [1.54, 3.07, 31.19], [3.54, 7.06, 28.77], [0.57, 6.19, 28.8], [-6.61, 7.26, 28.72], [-1.65, 2.09, 28.39], [-7.71, 5.03, 26.48], [-0.16, 4.28, 26.4], [-6.64, 7.0, 26.36], [-1.47, 7.41, 50.76], [-2.34, 10.86, 50.75], [-0.53, 9.3, 50.76], [-0.44, 9.48, 48.41], [-3.63, 8.27, 48.56], [-2.68, 4.99, 48.45], [-5.69, 4.15, 48.2], [-1.56, 7.24, 46.03], [-2.6, 10.33, 45.93], [-0.53, 9.29, 45.9], [-3.63, 3.09, 45.86], [-4.66, 6.21, 45.95], [-2.59, 5.18, 45.96], [-0.52, 9.31, 43.48], [-3.63, 8.27, 43.48], [-2.59, 5.16, 43.48], [-5.7, 4.13, 43.48], [-1.56, 7.24, 41.01], [-2.59, 10.34, 41.01], [-0.52, 9.31, 41.01], [-3.63, 3.09, 41.01], [-4.67, 6.2, 41.01], [-2.59, 5.16, 41.01], [-0.52, 9.31, 38.54], [-3.63, 8.27, 38.54], [-2.59, 5.16, 38.54], [-5.7, 4.13, 38.54], [-1.56, 7.24, 36.08], [-2.59, 10.34, 36.08], [-0.52, 9.31, 36.08], [-3.63, 3.09, 36.08], [-4.67, 6.2, 36.08], [-2.59, 5.16, 36.08], [-0.52, 9.31, 33.61], [-3.63, 8.27, 33.61], [-2.59, 5.16, 33.61], [-5.7, 4.13, 33.61], [-1.54, 7.25, 31.24], [-2.57, 10.37, 31.22], [-0.49, 9.32, 31.18], [-3.61, 3.09, 31.03], [-4.66, 6.18, 31.2], [-2.58, 5.16, 31.18], [-0.59, 9.17, 28.61], [-3.6, 8.37, 29.05], [-2.5, 5.47, 28.63], [-5.77, 4.06, 28.74], [-3.86, 3.79, 26.35], [-4.31, 7.34, 26.35], [-2.74, 5.61, 26.35]], "largest_force_eV_per_A": 0.033}, "notes_on_the_results": {"warnings": ["The slab of Ba₂SnO₄ carries a field, by which its levels are put 0.28 eV lower at the interface than in its middle. The values are less sure for that.", "In the slab of Ca₃SnO, the elements' potentials have shifted from the bulk's by amounts that differ by 0.25 eV, and their mean places its edges.", "Ca₃SnO's bare levels, and so the dipole, are those of its partly filled plane, and may be far from a real surface's. So may the line-up, where the crystals hardly bond.", "r²SCAN all but closes Ca₃SnO's gap, so its edges are less sure.", "In r²SCAN's narrower gaps the two crystals' bands overlap, so charge that passes between them may make the offsets too small.", "The joined cell has rearranged, moving an atom of Ca in Ca₃SnO by 1.2 Å, and another search could end elsewhere."]}, "run_times": ["structure search with the learned potential PET-MAD and D3 (205 atoms): 503 s on 16 vCPUs (AMD EPYC).", "r²SCAN+rVV10 potentials and edges of a bulk crystal in our DFT code, 2 runs (5 to 7 atoms): 4 to 5 s each on 16 vCPUs (AMD EPYC).", "HSE06 band edges of a bulk crystal in our DFT code, 2 runs (5 to 7 atoms): 8 s each on 16 vCPUs (AMD EPYC, Intel Xeon).", "r²SCAN+rVV10 relaxation of a slab in our DFT code, 3 runs (100 to 205 atoms): 960 to 4,352 s each on 16 vCPUs (AMD EPYC, Intel Xeon).", "r²SCAN+rVV10 single point of a slab in our DFT code, 2 runs (100 to 205 atoms): 151 to 1,363 s each on 16 vCPUs (AMD EPYC, Intel Xeon).", "r²SCAN+rVV10 relaxation of a slab in our DFT code (105 atoms): 54 s on 16 vCPUs (AMD EPYC).", "r²SCAN+rVV10 single point of a slab in our DFT code (105 atoms): 19 s on 16 vCPUs (AMD EPYC)."]}